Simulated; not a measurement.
{"title": "Ordered monolayers of R–SH (R = undecyl) on bare TiN(100)", "method": "Plane-wave PAW DFT in VASP 6.6.1, at 0 K with no vibrations. rev-vdW-DF2 relaxed the structures, and r²SCAN+rVV10, optB88-vdW and BEEF-vdW are single points on those. The three vdW-DFs use VASP's recommended PAW datasets at 500 eV, and r²SCAN+rVV10 harder ones at 600 eV. The single points have real-space projectors, a dipole correction and on a metal a finer mesh of k-points than the relaxations. Smearing is Gaussian, of 0.15 eV on a metal and otherwise 0.03, and energies are extrapolated to none. At each density, rigid molecules with extended chains were packed from random starts, the learned potential PET-MAD-S with D3 relaxed and varied the best of those, and DFT relaxed the lowest few. The free molecule is the lowest of up to four conformers, with its chain extended.", "known_errors": "This kind of calculation missed our marks against measured monolayers, each of which was compared at its measured density, or else at the one with the lowest energy per molecule. For 33 layers the change of work function was off by 0.5 to 0.6 eV (69 to 87%, by the functional), mostly too negative, which is about as poor as guessing one value. Only 8 of those were measured from a clean face, and there rev-vdW-DF2 was off by 0.4 eV (56%). The tilts of 22 were off by 23° (109%), mostly too large. The thicknesses of 13 were off by 18%, and the densities of 18 by 19%, both mostly too small. The energies are unchecked. A second, harder search of 55 random layers found a packing over 0.1 eV lower for 3 of them, by up to 0.3 eV (16%). It moved their changes of work function, which depend strongly on the packing, by about 0.14 eV (12%) on average, and by up to 1.6 eV. Finer k-points moved 16 layers' energies by at most 0.02 eV (0.3% on average). The layer is a perfect crystal with at most three molecules in its cell, on a flat face. So small a cell can space the heads unevenly, which overstates a layer's crowding. A real layer has disordered chains, domains and pinholes, and may rebuild the face, as thiolates do on Cu, Ag and Au by binding adatoms. The search started from the stated form of the head, with acidic protons free to move, so another form may be lower. No barrier to forming the layer, or to its falling apart, was calculated. The energies leave out the entropy that a gas loses on binding, and any solvent, so they don't by themselves say which density forms. ", "face": {"name": "bare TiN(100)", "made": "The slab was cut from the bulk crystal, with 4 atomic layers. The lowest 2 are held at the bulk's places. It keeps the lattice constants of r²SCAN+rVV10, and was relaxed again in each layer's own cell."}, "molecule": {"formula": "C₁₁H₂₄S", "smiles": "SCCCCCCCCCCC", "R": "undecyl"}, "equation": "R–SH → RS* + ½ H₂", "notation": "* marks what is on the face, and a negative energy is downhill from the clean face and the gas. A tilt is from the face's normal, and the thickness runs from the clean face's highest atom to each molecule's highest, both other than H, and is averaged over the cell's molecules. The change of work function is that of the vacuum level over the face, against that under the slab.", "layers": [{"molecules_per_nm²": 4.48, "area_per_molecule_Å²": 22.3, "molecules_in_the_cell": 2, "k_points": "6×6", "energy_of_the_equation_per_molecule_eV": {"rev-vdW-DF2": -2.05, "r²SCAN+rVV10": -2.22, "optB88-vdW": -2.51, "BEEF-vdW": -1.54}, "energy_per_area_in_rev-vdW-DF2_eV_per_nm²": -9.2, "change_of_work_function_eV": {"rev-vdW-DF2": 0.87, "r²SCAN+rVV10": 1.09, "optB88-vdW": 0.92, "BEEF-vdW": 1.02}, "work_function_of_the_clean_slab_eV": {"rev-vdW-DF2": 3.19, "r²SCAN+rVV10": 2.78, "optB88-vdW": 3.18, "BEEF-vdW": 3.14}, "tilt_of_each_tail_degrees": [41, 40], "thickness_Å": 12.9, "gauche_bonds_within_the_cell's_tails": 0, "each_molecule's_bonds_to_the_face_Å": ["S–Ti 2.58, S–Ti 2.66", "S–Ti 2.54, S–Ti 2.71"], "packings_relaxed_with_the_potential": 80, "DFT's_other_packings_above_it_eV_per_molecule": [0.02, 0.12]}, {"molecules_per_nm²": 3.74, "area_per_molecule_Å²": 26.8, "molecules_in_the_cell": 1, "k_points": "7×10", "energy_of_the_equation_per_molecule_eV": {"rev-vdW-DF2": -1.97, "r²SCAN+rVV10": -2.19, "optB88-vdW": -2.43, "BEEF-vdW": -1.31}, "energy_per_area_in_rev-vdW-DF2_eV_per_nm²": -7.4, "change_of_work_function_eV": {"rev-vdW-DF2": 0.9, "r²SCAN+rVV10": 1.09, "optB88-vdW": 0.95, "BEEF-vdW": 1.02}, "work_function_of_the_clean_slab_eV": {"rev-vdW-DF2": 3.2, "r²SCAN+rVV10": 2.8, "optB88-vdW": 3.2, "BEEF-vdW": 3.15}, "tilt_of_each_tail_degrees": [53], "thickness_Å": 10.6, "gauche_bonds_within_the_cell's_tails": 0, "each_molecule's_bonds_to_the_face_Å": ["S–Ti 2.57, S–Ti 2.70"], "packings_relaxed_with_the_potential": 59, "DFT's_other_packings_above_it_eV_per_molecule": [0.0, 0.0]}, {"molecules_per_nm²": 3.2, "area_per_molecule_Å²": 31.2, "molecules_in_the_cell": 2, "k_points": "5×6", "energy_of_the_equation_per_molecule_eV": {"rev-vdW-DF2": -2.0, "r²SCAN+rVV10": -2.15, "optB88-vdW": -2.43, "BEEF-vdW": -1.6}, "energy_per_area_in_rev-vdW-DF2_eV_per_nm²": -6.4, "change_of_work_function_eV": {"rev-vdW-DF2": 0.72, "r²SCAN+rVV10": 0.91, "optB88-vdW": 0.76, "BEEF-vdW": 0.84}, "work_function_of_the_clean_slab_eV": {"rev-vdW-DF2": 3.18, "r²SCAN+rVV10": 2.79, "optB88-vdW": 3.19, "BEEF-vdW": 3.14}, "tilt_of_each_tail_degrees": [55, 55], "thickness_Å": 10.3, "gauche_bonds_within_the_cell's_tails": 0, "each_molecule's_bonds_to_the_face_Å": ["S–Ti 2.61, S–Ti 2.64", "S–Ti 2.60, S–Ti 2.65"], "packings_relaxed_with_the_potential": 80, "DFT's_other_packings_above_it_eV_per_molecule": [0.05, 0.05]}], "between_the_densities": {"molecules_per_nm²_with_the_lowest_energy_per_molecule": {"rev-vdW-DF2": 4.48, "r²SCAN+rVV10": 4.48, "optB88-vdW": 4.48, "BEEF-vdW": 3.2}, "one_density_is_within_0.05_eV_of_the_lowest_in_every_method": false, "energy_of_each_added_molecule_eV": {"from 3.20 to 3.74 per nm²": {"rev-vdW-DF2": -1.8, "r²SCAN+rVV10": -2.4, "optB88-vdW": -2.4, "BEEF-vdW": 0.4}, "from 3.74 to 4.48 per nm²": {"rev-vdW-DF2": -2.4, "r²SCAN+rVV10": -2.4, "optB88-vdW": -2.9, "BEEF-vdW": -2.7}}, "note": "An added molecule's energy is a small difference between two layers, which magnifies their errors several times."}, "structure_of_one_layer": {"molecules_per_nm²": 4.48, "cell_Å": [[5.799, 3.314, 0.0], [-3.314, 5.799, 0.0], [0.0, 0.0, 42.0]], "atoms_Å": ["Ti -0.41 2.07 1.00 held", "N 1.66 2.49 1.00 held", "Ti 1.66 2.49 3.11 held", "N 3.73 2.90 3.11 held", "Ti 3.73 2.90 5.27", "N 0.00 0.01 5.28", "Ti 0.00 0.06 7.39", "N 2.93 7.11 7.31", "Ti 1.24 4.56 1.00 held", "N 3.31 4.97 1.00 held", "Ti 3.31 4.97 3.11 held", "N -0.41 2.07 3.11 held", "Ti -0.43 2.05 5.23", "N 1.65 2.48 5.27", "Ti 1.67 2.44 7.39", "N -1.18 6.18 7.27", "Ti 2.90 7.04 1.00 held", "N -0.83 4.14 1.00 held", "Ti -0.83 4.14 3.11 held", "N 1.24 4.56 3.11 held", "Ti 1.27 4.54 5.22", "N 3.31 4.98 5.28", "Ti 3.26 4.98 7.38", "N 3.73 2.90 7.47", "Ti -1.24 6.21 1.00 held", "N 0.83 6.63 1.00 held", "Ti 0.83 6.63 3.11 held", "N 2.90 7.04 3.11 held", "Ti 2.87 7.06 5.23", "N -0.83 4.14 5.24", "Ti -0.83 4.14 7.22", "N -0.48 2.11 7.29", "Ti 3.73 2.90 1.00 held", "N 0.00 0.00 1.00 held", "Ti 0.00 0.00 3.11 held", "N -1.24 6.21 3.11 held", "Ti -1.23 6.24 5.22", "N 0.83 6.63 5.27", "Ti 0.87 6.64 7.39", "N 1.21 4.49 7.26", "S 1.05 1.19 9.56", "C -0.09 2.25 10.51", "C 0.63 2.94 11.67", "C -0.27 3.93 12.40", "C 0.41 4.65 13.57", "C -0.54 5.59 14.31", "C 0.09 6.29 15.51", "C -0.87 7.21 16.25", "C -0.24 7.89 17.47", "C -1.18 8.81 18.23", "C -0.52 9.50 19.43", "C -1.47 10.42 20.20", "H -0.52 3.02 9.83", "H -0.93 1.64 10.87", "H 1.00 2.17 12.38", "H 1.52 3.46 11.28", "H -1.16 3.41 12.78", "H -0.63 4.69 11.67", "H 1.29 5.22 13.20", "H 0.82 3.90 14.28", "H -0.92 6.35 13.60", "H -1.43 5.02 14.64", "H 0.97 6.88 15.18", "H 0.49 5.53 16.21", "H -1.26 7.98 15.56", "H -1.76 6.63 16.58", "H 0.15 7.12 18.15", "H 0.65 8.47 17.14", "H -2.06 8.24 18.58", "H -1.58 9.59 17.55", "H -0.12 8.72 20.12", "H 0.36 10.07 19.08", "H -0.96 10.91 21.04", "H -1.87 11.21 19.54", "H -2.33 9.86 20.60", "S 1.75 5.61 9.54", "C 2.37 6.85 10.72", "C 1.27 7.69 11.37", "C 1.82 8.44 12.58", "C 0.81 9.32 13.32", "C 1.44 10.02 14.53", "C 0.48 10.94 15.28", "C 1.13 11.65 16.47", "C 0.18 12.57 17.23", "C 0.81 13.25 18.45", "C -0.15 14.19 19.17", "C 0.46 14.86 20.41", "H 2.91 6.28 11.50", "H 3.11 7.50 10.23", "H 0.85 8.39 10.62", "H 0.43 7.04 11.67", "H 2.69 9.05 12.26", "H 2.23 7.70 13.30", "H -0.05 8.71 13.64", "H 0.40 10.08 12.62", "H 1.83 9.26 15.22", "H 2.32 10.61 14.19", "H -0.40 10.36 15.63", "H 0.08 11.71 14.59", "H 1.53 10.88 17.17", "H 2.01 12.22 16.13", "H -0.19 13.35 16.54", "H -0.71 12.00 17.55", "H 1.72 13.80 18.14", "H 1.16 12.47 19.16", "H -0.48 14.97 18.46", "H -1.05 13.64 19.46", "H -0.25 15.55 20.89", "H 0.76 14.10 21.15", "H 1.37 15.43 20.14"]}, "run_times": ["rev-vdW-DF2 relaxation of a molecule in VASP, with the learned potential PET-MAD-S choosing the steps, 2 runs (36 atoms): 299 to 651 s each on 32 vCPUs (AMD EPYC).", "single points of a molecule in VASP, in rev-vdW-DF2, optB88-vdW, BEEF-vdW (36 atoms): 422 s on 32 vCPUs (AMD EPYC).", "single points of a molecule in VASP, in r²SCAN+rVV10 (36 atoms): 440 s on 32 vCPUs (AMD EPYC).", "rev-vdW-DF2 relaxation of a molecule in VASP, with the learned potential PET-MAD-S choosing the steps (2 atoms): 160 s on 8 vCPUs (AMD EPYC).", "single points of a molecule in VASP, in rev-vdW-DF2, optB88-vdW, BEEF-vdW (2 atoms): 206 s on 8 vCPUs (AMD EPYC).", "single points of a molecule in VASP, in r²SCAN+rVV10 (2 atoms): 183 s on 8 vCPUs (AMD EPYC).", "search over packings with the learned potential PET-MAD-S and D3, 2 runs (110 to 126 atoms): 410 to 546 s each on 32 vCPUs (Intel Xeon).", "rev-vdW-DF2 relaxation in VASP, with the learned potential PET-MAD-S choosing the steps, 11 runs (56 to 126 atoms): 1,057 to 7,117 s each on 32 vCPUs (AMD EPYC, Intel Xeon).", "rev-vdW-DF2 relaxation in VASP, with the learned potential PET-MAD-S choosing the steps, 5 runs (24 to 40 atoms): 1,308 to 7,498 s each on 16 vCPUs (AMD EPYC, Intel Xeon).", "single points in VASP, in rev-vdW-DF2, optB88-vdW, BEEF-vdW, 5 runs (56 to 126 atoms): 2,156 to 6,277 s each on 32 vCPUs (AMD EPYC, Intel Xeon).", "single points in VASP, in rev-vdW-DF2, optB88-vdW, BEEF-vdW, 3 runs (24 to 40 atoms): 1,987 to 7,409 s each on 16 vCPUs (AMD EPYC).", "single points in VASP, in r²SCAN+rVV10, 6 runs (24 to 126 atoms): 3,061 to 14,118 s each on 32 vCPUs (AMD EPYC).", "single points in VASP, in rev-vdW-DF2, with spin, 3 runs (59 to 126 atoms): 907 to 5,830 s each on 32 vCPUs (AMD EPYC).", "search over packings with the learned potential PET-MAD-S and D3 (59 atoms): 215 s on 16 vCPUs (AMD EPYC)."]}